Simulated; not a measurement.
{"subject": "Diffusion of Cu in place of Al, with one Al vacancy, along the Σ5 (210)[001] symmetric tilt boundary of Al3Sc (L12)", "series": ["Vacancies, alone or with a guest, diffusing along the Σ5 (210)[001] symmetric tilt boundary of Al3Sc (L12), in which the moving element changes", "Diffusion of Cu in place of Al, with one Al vacancy, along grain boundaries of Al3Sc (L12), in which the boundary changes"], "method": "Plane-wave PAW r²SCAN, at a cutoff of 450 eV, with no spin–orbit coupling, zero-point energy, tunnelling or entropy. The periodic cell has 168 sites and one defect, 9.1 Å from its images. Its size is fixed, as are the atoms at its second boundary, 13.2 Å away. The perfect crystal's cell has 108 sites, and meshes that are about as dense. A learned potential proposed the defect's forms and the hops between them, some of several atoms at once, within about 4.5 Å of the boundary. An optimiser of ours then relaxed on r²SCAN's forces the forms that might be lowest, and the forms and saddles of the lowest routes, aiming at 0.03 eV/Å, on 3 k-points and with a Gaussian smearing of 0.25 eV. Those runs had no spin. It passed by those of the host's hops that the potential, corrected by the case's DFT results, put about 0.3 eV or more under their route's top. Hops in which atoms pass from site to site in a ring round the cell, or that take an antisite about half its width from the rest of the defect, were left out. Each relaxed hop was traced from end to end, in steps that move no atom by more than about 1 Å, so a short one may have no points but its ends and its top. No frequencies were calculated. Each energy is a single point on 18 k-points, with a search for lower electronic states, extrapolated from a smearing of 0.15 eV. There the program solves a few k-points and interpolates to the rest, and the search's trials take a coarser mesh. The other methods are such single points on r²SCAN's deciding structures, on 18 k-points, scaled to their own volume of Al3Sc: PBEsol (360 eV, lengths × 0.9961) and RPBE (360 eV, lengths × 1.0128). Lengths, charges and moments are r²SCAN's. A route is a chain of hops that carries Cu on without end, at least partly along the named direction, and its migration barrier is its highest point over that defect's lowest form. A guest and its vacancy or extra atom travel together, within about half the cell's width, so routes on which they part are left out. Of the host's atoms only Al was sent from site to site, so forms and routes with antisites weren't sought, though any that turned up count. They could raise or lower the barrier. Each migration barrier counts from the lowest state in its own cell, so where the boundary binds the mover it can have a higher one than the crystal and still carry more.", "known_errors": "In random cases without a gap, a second search, twice as hard and on another potential, changed the easiest direction's value by 0.03 eV on average (2% of the mean value), and by over 0.1 eV in 4 of 32, and the other direction's by 0.02 eV on average (1% of the mean value), and by over 0.1 eV in 3 of 32. In tests, mostly of metals' grain boundaries, a new search in a cell of about twice the area changed the easiest direction's value by 0.15 eV on average (8% of the mean value), and by over 0.1 eV in 7 of 12, and the other direction's by 0.13 eV on average (6% of the mean value), and by over 0.1 eV in 3 of 11. One ordered boundary or interface at 0 K isn't a real one, which is more disordered and has many routes. ", "lab_check": "Too few measurements could be compared to pass or fail our migration barriers in conducting compounds. The mean error of r²SCAN was 1.56 eV for 3 loosely measured activation energies of guests in films of TiN (205% of their size, with all of ours too high). Such measurements disagree widely, and a film may have open gaps between its grains.", "clean_boundary": {"method": "r²SCAN", "crystal": "L12", "sigma": 5, "disorientation_deg": 36.87, "energy_J_m2": 0.9, "excess_volume_A": 0.41, "work_of_separation_J_m2": 2.28, "roomiest_hole_radius_A": 2.34, "roomiest_hole_radius_in_the_bulk_A": 2.04, "repeat_in_coincidence_cells": 1, "found_by": "A search of 1,721 trials on interatomic potentials, ranked by the learned PET-MAD, varied the grains' slide, the boundary's number of atoms and its repeat, at the crystal's composition. r²SCAN relaxed the lowest candidates, and this is the lowest of those that ended soundly, or the simplest that ties with it. Another form lies within 3% of its energy."}, "in_the_perfect_crystal": [{"defect": "Cu in place of Al, with one Al vacancy", "searched": {"PET-MAD": {"starts": 30, "forms": 12, "paths": 37}, "r²SCAN": {"forms": 12, "paths": 7, "further_tops_looked_at": 4}}, "forms": [{"form": "A", "Cu": {"neighbours_A": {"Al": [2.81, 2.82, 2.82, 2.82, 2.82, 2.82, 2.83, 2.83], "Sc": [2.92, 2.92, 2.92, 2.92]}, "next_atom_beyond_those_A": 4.08, "Voronoi_volume_A3": 16.4, "from_the_nearest_Al_site_A": 0.0, "Bader_charge_e": -0.93}, "emptiest_Al_site_before_it_was_emptied": {"neighbours_A": {"Sc": [2.89, 2.89, 2.89, 2.89], "Al": [2.89, 2.89, 2.89, 2.89, 2.89, 2.89, 2.89, 2.89]}, "next_atom_beyond_those_A": 4.09, "Voronoi_volume_A3": 17.1}, "nearest_atom_to_that_site_now_A": 2.86, "Cu_to_that_A": 7.64, "over_the_lowest_form_eV": {"r²SCAN": 0.0}}, {"form": "B", "Cu": {"neighbours_A": {"Al": [2.82, 2.82, 2.82, 2.82, 2.82, 2.82, 2.82, 2.83], "Sc": [2.91, 2.92, 2.92, 2.92]}, "next_atom_beyond_those_A": 4.08, "Voronoi_volume_A3": 16.4, "from_the_nearest_Al_site_A": 0.0, "Bader_charge_e": -0.93}, "emptiest_Al_site_before_it_was_emptied": {"neighbours_A": {"Sc": [2.89, 2.89, 2.89, 2.89], "Al": [2.89, 2.89, 2.89, 2.89, 2.89, 2.89, 2.89, 2.89]}, "next_atom_beyond_those_A": 4.09, "Voronoi_volume_A3": 17.1}, "nearest_atom_to_that_site_now_A": 2.86, "Cu_to_that_A": 7.08, "over_the_lowest_form_eV": {"r²SCAN": 0.0}}, {"form": "C", "Cu": {"neighbours_A": {"Al": [2.81, 2.81, 2.81, 2.81, 2.82, 2.83, 2.83, 2.85], "Sc": [2.91, 2.91, 2.91, 2.92]}, "next_atom_beyond_those_A": 4.07, "Voronoi_volume_A3": 16.4, "from_the_nearest_Al_site_A": 0.01, "Bader_charge_e": -0.94}, "emptiest_Al_site_before_it_was_emptied": {"neighbours_A": {"Sc": [2.89, 2.89, 2.89, 2.89], "Al": [2.89, 2.89, 2.89, 2.89, 2.89, 2.89, 2.89, 2.89]}, "next_atom_beyond_those_A": 4.09, "Voronoi_volume_A3": 17.1}, "nearest_atom_to_that_site_now_A": 2.85, "Cu_to_that_A": 5.01, "over_the_lowest_form_eV": {"r²SCAN": 0.04}}, {"form": "D", "Cu": {"neighbours_A": {"Al": [2.79, 2.79, 2.79, 2.79, 2.84, 2.85, 2.85, 2.86], "Sc": [2.91, 2.91, 2.91, 2.91]}, "next_atom_beyond_those_A": 4.03, "Voronoi_volume_A3": 16.3, "from_the_nearest_Al_site_A": 0.05, "Bader_charge_e": -0.94}, "emptiest_Al_site_before_it_was_emptied": {"neighbours_A": {"Sc": [2.89, 2.89, 2.89, 2.89], "Al": [2.89, 2.89, 2.89, 2.89, 2.89, 2.89, 2.89, 2.89]}, "next_atom_beyond_those_A": 4.09, "Voronoi_volume_A3": 17.1}, "nearest_atom_to_that_site_now_A": 2.86, "Cu_to_that_A": 4.13, "over_the_lowest_form_eV": {"r²SCAN": 0.06}}, {"form": "E", "Cu": {"neighbours_A": {"Al": [2.72, 2.76, 2.76, 2.78, 2.85, 2.85, 2.86], "Sc": [2.87, 2.87, 2.94, 2.94]}, "next_atom_beyond_those_A": 4.0, "Voronoi_volume_A3": 17.3, "from_the_nearest_Al_site_A": 0.12, "Bader_charge_e": -0.99}, "emptiest_Al_site_before_it_was_emptied": {"neighbours_A": {"Sc": [2.89, 2.89, 2.89, 2.89], "Al": [2.89, 2.89, 2.89, 2.89, 2.89, 2.89, 2.89, 2.89]}, "next_atom_beyond_those_A": 4.09, "Voronoi_volume_A3": 17.1}, "nearest_atom_to_that_site_now_A": 2.8, "Cu_to_that_A": 3.0, "over_the_lowest_form_eV": {"r²SCAN": 0.16}}], "main_hops": [{"hop": 1, "between_forms": ["one that isn't listed", "A"], "atoms_that_move_A": [["Al", 2.82]], "Al_at_the_top": {"neighbours_A": {"Al": [2.54, 2.55, 2.94, 2.95], "Sc": [2.78, 2.78]}, "next_atom_beyond_those_A": 3.43, "Voronoi_volume_A3": 21.7, "Bader_charge_e": -0.71}, "top_over_the_lowest_form_eV": {"r²SCAN": 1.05}}, {"hop": 2, "between_forms": ["D", "one that isn't listed"], "atoms_that_move_A": [["Al", 2.83]], "Al_at_the_top": {"neighbours_A": {"Al": [2.54, 2.54, 2.94, 2.95], "Sc": [2.77, 2.77]}, "next_atom_beyond_those_A": 3.43, "Voronoi_volume_A3": 21.6, "Bader_charge_e": -0.73}, "top_over_the_lowest_form_eV": {"r²SCAN": 1.1}}, {"hop": 3, "between_forms": ["E", "E"], "atoms_that_move_A": [["Cu", 3.12]], "Cu_at_the_top": {"neighbours_A": {"Al": [2.37, 2.37, 2.63, 2.63], "Sc": [2.91, 2.91]}, "next_atom_beyond_those_A": 3.59, "Voronoi_volume_A3": 20.4, "Bader_charge_e": -1.41}, "top_over_its_two_ends_eV": {"r²SCAN": [0.95, 0.95]}, "top_over_the_lowest_form_eV": {"r²SCAN": 1.11}}, {"hop": 4, "between_forms": ["D", "E"], "atoms_that_move_A": [["Al", 2.84]], "Al_at_the_top": {"neighbours_A": {"Al": [2.51, 2.51, 2.79], "Sc": [2.82, 2.82], "Cu": [2.98]}, "next_atom_beyond_those_A": 3.5, "Voronoi_volume_A3": 21.5, "Bader_charge_e": -0.73}, "top_over_its_two_ends_eV": {"r²SCAN": [1.09, 0.99]}, "top_over_the_lowest_form_eV": {"r²SCAN": 1.15}}], "lowest_route_in_any_direction": {"hops_in_a_repeat": 16, "repeat_A": 4.09, "highest_hop": 4, "migration_barrier_eV": {"r²SCAN": 1.15, "PBEsol": 1.16, "RPBE": 1.01}}}], "at_the_boundary": [{"defect": "Cu in place of Al, with one Al vacancy", "searched": {"PET-MAD": {"starts": 131, "forms": 125, "paths": 474}, "r²SCAN": {"forms": 13, "paths": 5, "further_tops_looked_at": 5}}, "forms": [{"form": "A", "Cu": {"height_A": 0.26, "neighbours_A": {"Al": [2.44, 2.48, 2.5, 2.64, 2.65, 2.65]}, "next_atom_beyond_those_A": 3.09, "Voronoi_volume_A3": 17.1, "from_the_nearest_Al_site_A": 0.09}, "emptiest_Al_site_before_it_was_emptied": {"height_A": 1.26, "neighbours_A": {"Al": [2.56, 2.69, 2.75, 2.77, 2.77, 3.07], "Sc": [2.85, 2.85, 2.96, 2.96]}, "next_atom_beyond_those_A": 3.89, "Voronoi_volume_A3": 17.1}, "nearest_atom_to_that_site_now_A": 2.31, "Cu_to_that_A": 4.81, "over_the_lowest_form_eV": {"r²SCAN": 0.0}}, {"form": "B", "Cu": {"height_A": 0.29, "neighbours_A": {"Al": [2.45, 2.48, 2.49, 2.63, 2.64, 2.71], "Sc": [3.02, 3.04]}, "next_atom_beyond_those_A": 3.39, "Voronoi_volume_A3": 17.0, "from_the_nearest_Al_site_A": 0.12}, "emptiest_Al_site_before_it_was_emptied": {"height_A": 1.26, "neighbours_A": {"Al": [2.56, 2.69, 2.75, 2.77, 2.77, 3.07], "Sc": [2.85, 2.85, 2.96, 2.96]}, "next_atom_beyond_those_A": 3.89, "Voronoi_volume_A3": 17.1}, "nearest_atom_to_that_site_now_A": 2.34, "Cu_to_that_A": 4.96, "over_the_lowest_form_eV": {"r²SCAN": 0.04}}, {"form": "C", "Cu": {"height_A": 0.28, "neighbours_A": {"Al": [2.44, 2.49, 2.52, 2.58, 2.64, 2.66]}, "next_atom_beyond_those_A": 3.06, "Voronoi_volume_A3": 17.1, "from_the_nearest_Al_site_A": 0.1}, "emptiest_Al_site_before_it_was_emptied": {"height_A": 0.22, "neighbours_A": {"Al": [2.56, 2.6, 2.69, 2.76, 2.76, 2.86], "Sc": [3.07, 3.07, 3.31, 3.31]}, "next_atom_beyond_those_A": 3.94, "Voronoi_volume_A3": 18.8}, "nearest_atom_to_that_site_now_A": 2.15, "Cu_to_that_A": 4.12, "over_the_lowest_form_eV": {"r²SCAN": 0.07}}, {"form": "D", "Cu": {"height_A": 1.25, "neighbours_A": {"Al": [2.47, 2.52, 2.58, 2.59, 2.6], "Sc": [2.81, 2.81, 2.91, 2.91]}, "next_atom_beyond_those_A": 3.78, "Voronoi_volume_A3": 15.5, "from_the_nearest_Al_site_A": 0.21}, "emptiest_Al_site_before_it_was_emptied": {"height_A": 2.25, "neighbours_A": {"Al": [2.6, 2.72, 2.72, 2.74, 2.75, 3.07], "Sc": [2.88, 2.88, 2.92, 2.92]}, "next_atom_beyond_those_A": 3.82, "Voronoi_volume_A3": 17.2}, "nearest_atom_to_that_site_now_A": 2.34, "Cu_to_that_A": 3.27, "over_the_lowest_form_eV": {"r²SCAN": 0.23}}, {"form": "E", "Cu": {"height_A": 0.27, "neighbours_A": {"Al": [2.45, 2.52, 2.62, 2.62, 2.65, 2.66]}, "next_atom_beyond_those_A": 3.08, "Voronoi_volume_A3": 17.2, "from_the_nearest_Al_site_A": 0.06}, "emptiest_Al_site_before_it_was_emptied": {"height_A": 0.22, "neighbours_A": {"Al": [2.56, 2.6, 2.69, 2.76, 2.76, 2.86], "Sc": [3.07, 3.07, 3.31, 3.31]}, "next_atom_beyond_those_A": 3.94, "Voronoi_volume_A3": 18.8}, "nearest_atom_to_that_site_now_A": 2.12, "Cu_to_that_A": 4.59, "over_the_lowest_form_eV": {"r²SCAN": 0.32}}, {"form": "F", "Cu": {"height_A": 0.29, "neighbours_A": {"Al": [2.45, 2.53, 2.6, 2.6, 2.65]}, "next_atom_beyond_those_A": 3.06, "Voronoi_volume_A3": 19.7, "from_the_nearest_Al_site_A": 0.07}, "emptiest_Al_site_before_it_was_emptied": {"height_A": 1.26, "neighbours_A": {"Al": [2.56, 2.69, 2.75, 2.77, 2.77, 3.07], "Sc": [2.85, 2.85, 2.96, 2.96]}, "next_atom_beyond_those_A": 3.89, "Voronoi_volume_A3": 17.1}, "nearest_atom_to_that_site_now_A": 2.62, "Cu_to_that_A": 2.62, "over_the_lowest_form_eV": {"r²SCAN": 0.53}}, {"form": "G", "Cu": {"height_A": 0.48, "neighbours_A": {"Al": [2.44, 2.6, 2.61, 2.72, 2.73], "Sc": [2.66, 2.76, 2.78]}, "next_atom_beyond_those_A": 3.22, "Voronoi_volume_A3": 16.3, "from_the_nearest_Al_site_A": 2.15}, "emptiest_Al_site_before_it_was_emptied": {"height_A": 0.22, "neighbours_A": {"Al": [2.56, 2.6, 2.69, 2.76, 2.76, 2.86], "Sc": [3.07, 3.07, 3.31, 3.31]}, "next_atom_beyond_those_A": 3.94, "Voronoi_volume_A3": 18.8}, "nearest_atom_to_that_site_now_A": 2.14, "Cu_to_that_A": 2.15, "over_the_lowest_form_eV": {"r²SCAN": 0.62}}, {"form": "H", "Cu": {"height_A": 0.28, "neighbours_A": {"Al": [2.48, 2.49, 2.55, 2.62, 2.67, 2.68]}, "next_atom_beyond_those_A": 3.04, "Voronoi_volume_A3": 17.0, "from_the_nearest_Al_site_A": 0.07}, "emptiest_Al_site_before_it_was_emptied": {"height_A": 1.93, "neighbours_A": {"Al": [2.76, 2.76, 2.77, 2.77, 2.89, 2.89, 2.98, 2.98], "Sc": [2.94, 2.95, 3.11, 3.24]}, "next_atom_beyond_those_A": 4.09, "Voronoi_volume_A3": 17.5}, "nearest_atom_to_that_site_now_A": 2.29, "Cu_to_that_A": 4.89, "over_the_lowest_form_eV": {"r²SCAN": 0.79}}], "main_hops": [{"hop": 1, "between_forms": ["C", "G"], "atoms_that_move_A": [["Cu", 2.21]], "Cu_at_the_top": {"height_A": 0.27, "neighbours_A": {"Al": [2.39, 2.42, 2.48, 2.7], "Sc": [2.74, 2.83, 2.87]}, "next_atom_beyond_those_A": 3.22, "Voronoi_volume_A3": 16.9}, "top_over_its_two_ends_eV": {"r²SCAN": [0.66, 0.11]}, "top_over_the_lowest_form_eV": {"r²SCAN": 0.73}}, {"hop": 2, "between_forms": ["one that isn't listed", "H"], "atoms_that_move_A": [["Al", 2.25]], "Al_at_the_top": {"height_A": 0.69, "neighbours_A": {"Al": [2.57, 2.66, 2.79, 3.04, 3.12], "Sc": [2.79, 2.91]}, "next_atom_beyond_those_A": 3.38, "Voronoi_volume_A3": 20.9}, "top_over_the_lowest_form_eV": {"r²SCAN": 0.89}}, {"hop": 3, "between_forms": ["E", "H"], "atoms_that_move_A": [["Al", 2.2]], "Al_at_the_top": {"height_A": 0.78, "neighbours_A": {"Al": [2.64, 2.71, 2.75, 3.0, 3.2], "Sc": [2.86, 2.93]}, "next_atom_beyond_those_A": 3.43, "Voronoi_volume_A3": 21.3}, "top_over_its_two_ends_eV": {"r²SCAN": [0.59, 0.13]}, "top_over_the_lowest_form_eV": {"r²SCAN": 0.91}}, {"hop": 4, "between_forms": ["F", "D"], "atoms_that_move_A": [["Cu", 2.78], ["Al", 2.13]], "Cu_at_the_top": {"height_A": 0.5, "neighbours_A": {"Al": [2.45], "Sc": [2.76, 2.77]}, "next_atom_beyond_those_A": 3.09, "Voronoi_volume_A3": 22.0}, "top_over_its_two_ends_eV": {"r²SCAN": [1.05, 1.35]}, "top_over_the_lowest_form_eV": {"r²SCAN": 1.58}}], "lowest_route_along_[001]": {"hops_in_a_repeat": 10, "repeat_A": {"[001]": 4.09, "[1-20]": 0.0}, "highest_hop": 3, "migration_barrier_eV": {"r²SCAN": 0.91, "PBEsol": 0.67, "RPBE": 0.73}}, "lowest_route_along_[1-20]": {"hops_in_a_repeat": 28, "repeat_A": {"[001]": 0.0, "[1-20]": 9.14}, "highest_hop": 4, "migration_barrier_eV": {"r²SCAN": 1.58, "PBEsol": 1.43, "RPBE": 1.27}}}], "result": {"in the perfect crystal": {"migration_barrier_eV": {"r²SCAN": 1.15, "PBEsol": 1.16, "RPBE": 1.01}}, "along [001]": {"migration_barrier_eV": {"r²SCAN": 0.91, "PBEsol": 0.67, "RPBE": 0.73}}, "along [1-20]": {"migration_barrier_eV": {"r²SCAN": 1.58, "PBEsol": 1.43, "RPBE": 1.27}}, "segregation_energy_eV_negative_if_bound": {"r²SCAN": -1.51, "PBEsol": -1.47, "RPBE": -1.29}, "easiest_top_over_the_lowest_state_in_the_perfect_crystal_eV": {"r²SCAN": -0.6, "PBEsol": -0.8, "RPBE": -0.56}, "easiest_direction_less_the_perfect_crystal_eV": {"r²SCAN": -0.24, "PBEsol": -0.49, "RPBE": -0.27}, "agreement": "The methods agree on the sign. In r²SCAN, PBEsol and RPBE the migration barrier is lower along the boundary. They span 0.25 eV, or 51% of the largest.", "with_the_segregation_energy_counted": {"about": "That difference plus the segregation energy is the change in the activation energy of the flux that this defect carries, while it's dilute and in equilibrium with the perfect crystal. A strongly bound one soon fills its sites, and then gains less. Another defect may carry more.", "easiest_direction_less_the_perfect_crystal_eV": {"r²SCAN": -1.75, "PBEsol": -1.96, "RPBE": -1.57}, "agreement": "The methods agree on the sign. In r²SCAN, PBEsol and RPBE that flux has a lower activation energy along the boundary. They span 0.39 eV, or 20% of the largest."}, "log10_rates": {"about": "The common logarithm of (kT/h) exp(−E/kT), per second, with that migration barrier as E. The prefactor is assumed, and entropies and correlation are left out, so it may be off by a few powers of ten. It's for a defect that is already there.", "at_100_C": {"easiest direction": {"r²SCAN": 0.6, "PBEsol": 3.8, "RPBE": 3.0, "spread": 3.2}, "perfect crystal": {"r²SCAN": -2.6, "PBEsol": -2.8, "RPBE": -0.8, "spread": 2.0}}, "at_400_C": {"easiest direction": {"r²SCAN": 6.3, "PBEsol": 8.1, "RPBE": 7.7, "spread": 1.8}, "perfect crystal": {"r²SCAN": 4.5, "PBEsol": 4.5, "RPBE": 5.6, "spread": 1.1}}}}, "structures": {"of": "Cu in place of Al, with one Al vacancy, at the boundary, relaxed in r²SCAN", "cell_A": [[12.2598, 0.0, 0.0], [0.0, 9.1379, 0.0], [0.0, 0.0, 26.415]], "boundary_at_z_A": 13.21, "symbols": "Sc Sc Sc Sc Sc Sc Al Al Al Al Al Al Al Al Al Al Al Al Al Al Al Al Al Al Sc Sc Sc Sc Sc Sc Sc Sc Sc Sc Sc Sc Sc Sc Sc Sc Sc Sc Sc Sc Sc Sc Sc Sc Sc Sc Sc Sc Sc Sc Sc Sc Sc Sc Sc Sc Al Al Al Al Al Al Al Al Al Al Al Al Al Al Al Al Al Al Al Al Al Al Al Al Al Al Al Al Al Al Al Al Al Al Al Al Al Al Al Al Al Al Al Al Al Al Al Al Al Al Al Al Al Al Al Al Al Al Al Al Al Al Al Al Al Al Al Al Al Al Al Al Al Al Al Al Al Al Al Al Al Al Al Al Al Al Al Al Al Al Al Al Al Al Al Al Al Al Al Al Al Al Al Al Al Al Cu", "lowest_form_A": [[0.0, 8.48, 0.87], [0.0, 3.91, 25.54], [4.09, 8.48, 0.87], [4.09, 3.91, 25.54], [8.17, 8.48, 0.87], [8.17, 3.91, 25.54], [2.04, 1.54, 0.22], [2.04, 4.02, 1.26], [0.0, 2.27, 1.93], [0.0, 6.84, 24.49], [2.04, 8.59, 25.15], [2.04, 6.11, 26.2], [6.13, 1.54, 0.22], [6.13, 4.02, 1.26], [4.09, 2.27, 1.93], [4.09, 6.84, 24.49], [6.13, 8.59, 25.15], [6.13, 6.11, 26.2], [10.22, 1.54, 0.22], [10.22, 4.02, 1.26], [8.17, 2.27, 1.93], [8.17, 6.84, 24.49], [10.22, 8.59, 25.15], [10.22, 6.11, 26.2], [0.0, 5.03, 2.99], [0.0, 1.4, 4.77], [0.0, 6.88, 6.63], [0.01, 3.21, 8.51], [0.02, 8.72, 10.33], [-0.04, 5.31, 12.36], [-0.04, 0.64, 14.09], [-0.02, 4.11, 16.11], [0.01, 7.75, 17.91], [0.0, 2.29, 19.77], [0.0, 5.95, 21.64], [0.0, 0.45, 23.42], [4.09, 5.03, 2.99], [4.08, 1.4, 4.77], [4.08, 6.88, 6.64], [4.09, 3.21, 8.52], [4.07, 8.72, 10.34], [4.11, 5.34, 12.36], [4.12, 0.6, 14.1], [4.14, 4.1, 16.05], [4.08, 7.75, 17.91], [4.08, 2.29, 19.77], [4.08, 5.95, 21.64], [4.08, 0.45, 23.42], [8.17, 5.03, 2.99], [8.17, 1.4, 4.77], [8.17, 6.88, 6.63], [8.16, 3.21, 8.51], [8.16, 8.72, 10.29], [8.18, 5.32, 12.34], [8.18, 0.63, 14.1], [8.13, 4.1, 16.06], [8.17, 7.75, 17.93], [8.16, 2.29, 19.79], [8.17, 5.95, 21.64], [8.17, 0.45, 23.42], [2.04, 6.93, 2.27], [2.04, 0.47, 2.88], [0.0, 7.8, 3.85], [2.04, 3.21, 3.9], [2.04, 5.94, 4.84], [2.04, 8.7, 5.68], [-0.0, 4.13, 5.74], [2.04, 2.31, 6.65], [0.01, 0.48, 7.55], [2.04, 5.04, 7.6], [2.04, 7.82, 8.44], [2.05, 1.4, 9.39], [-0.0, 5.94, 9.41], [2.05, 4.1, 10.49], [2.04, 6.77, 10.94], [0.02, 2.38, 11.39], [2.05, 0.76, 12.07], [2.03, 7.65, 13.36], [2.06, 5.08, 14.38], [0.02, 6.87, 15.1], [2.05, 2.25, 15.27], [2.05, 8.68, 16.02], [0.03, 1.36, 16.99], [2.05, 5.92, 17.01], [2.05, 3.2, 17.93], [2.04, 0.45, 18.83], [0.01, 5.02, 18.86], [2.05, 6.85, 19.77], [0.0, 8.68, 20.68], [2.04, 4.11, 20.72], [2.04, 1.36, 21.58], [2.04, 7.76, 22.51], [-0.0, 3.22, 22.57], [2.04, 5.03, 23.54], [2.04, 2.35, 24.15], [6.13, 6.93, 2.27], [6.13, 0.47, 2.88], [4.09, 7.8, 3.85], [6.13, 3.21, 3.9], [6.13, 5.94, 4.84], [6.13, 8.7, 5.68], [4.09, 4.12, 5.74], [6.12, 2.31, 6.65], [4.08, 0.49, 7.56], [6.13, 5.04, 7.59], [6.12, 7.83, 8.44], [6.12, 1.41, 9.4], [4.09, 5.94, 9.42], [6.12, 4.14, 10.43], [6.13, 6.82, 10.97], [4.09, 2.38, 11.44], [6.13, 0.66, 12.04], [6.14, 3.21, 13.17], [6.13, 7.54, 13.42], [4.08, 6.84, 15.08], [6.13, 2.12, 15.48], [6.13, 8.66, 16.06], [4.04, 1.36, 16.99], [6.13, 5.94, 16.98], [6.13, 3.23, 17.96], [6.12, 0.46, 18.82], [4.08, 5.02, 18.84], [6.12, 6.84, 19.76], [4.09, 8.68, 20.67], [6.12, 4.12, 20.74], [6.12, 1.36, 21.58], [6.12, 7.76, 22.52], [4.08, 3.22, 22.56], [6.13, 5.03, 23.54], [6.13, 2.35, 24.15], [10.22, 6.93, 2.27], [10.22, 0.47, 2.88], [8.17, 7.81, 3.85], [10.21, 3.21, 3.9], [10.22, 5.94, 4.84], [10.22, 8.7, 5.68], [8.17, 4.13, 5.74], [10.22, 2.31, 6.64], [8.17, 0.49, 7.55], [10.22, 5.04, 7.59], [10.22, 7.82, 8.43], [10.22, 1.4, 9.37], [8.17, 5.95, 9.4], [10.21, 4.14, 10.38], [10.21, 6.82, 10.95], [8.14, 2.35, 11.36], [10.21, 0.63, 11.97], [10.2, 3.09, 13.05], [10.22, 7.64, 13.4], [10.19, 5.2, 14.46], [8.14, 6.86, 15.11], [10.2, 2.18, 15.48], [10.2, 8.65, 16.05], [8.18, 1.34, 17.03], [10.21, 5.93, 17.07], [10.21, 3.21, 17.99], [10.22, 0.46, 18.83], [8.16, 5.02, 18.86], [10.21, 6.85, 19.78], [8.17, 8.68, 20.68], [10.21, 4.11, 20.73], [10.22, 1.36, 21.58], [10.22, 7.76, 22.52], [8.17, 3.22, 22.57], [10.21, 5.03, 23.54], [10.22, 2.35, 24.15], [2.04, 3.11, 12.95]], "top_of_the_easiest_route_A": [[0.0, 8.48, 0.87], [0.0, 3.91, 25.54], [4.09, 8.48, 0.87], [4.09, 3.91, 25.54], [8.17, 8.48, 0.87], [8.17, 3.91, 25.54], [2.04, 1.54, 0.22], [2.04, 4.02, 1.26], [0.0, 2.27, 1.93], [0.0, 6.84, 24.49], [2.04, 8.59, 25.15], [2.04, 6.11, 26.2], [6.13, 1.54, 0.22], [6.13, 4.02, 1.26], [4.09, 2.27, 1.93], [4.09, 6.84, 24.49], [6.13, 8.59, 25.15], [6.13, 6.11, 26.2], [10.22, 1.54, 0.22], [10.22, 4.02, 1.26], [8.17, 2.27, 1.93], [8.17, 6.84, 24.49], [10.22, 8.59, 25.15], [10.22, 6.11, 26.2], [0.0, 5.01, 3.0], [0.0, 1.37, 4.77], [0.01, 6.83, 6.65], [0.01, 3.17, 8.52], [-0.01, 8.64, 10.34], [-0.09, 5.05, 12.28], [-0.12, 0.9, 14.06], [0.01, 4.16, 16.08], [0.02, 7.8, 17.9], [0.01, 2.33, 19.77], [0.01, 5.98, 21.64], [0.0, 0.47, 23.43], [4.08, 5.01, 3.0], [4.08, 1.37, 4.77], [4.07, 6.84, 6.65], [4.06, 3.17, 8.53], [4.06, 8.65, 10.32], [4.21, 5.11, 12.31], [4.2, 0.72, 14.08], [4.1, 4.16, 16.12], [4.07, 7.8, 17.88], [4.08, 2.32, 19.77], [4.08, 5.98, 21.64], [4.08, 0.47, 23.43], [8.17, 5.02, 3.0], [8.17, 1.38, 4.77], [8.17, 6.84, 6.62], [8.17, 3.16, 8.47], [8.17, 8.65, 10.25], [8.16, 5.22, 12.34], [8.18, 0.7, 14.08], [8.18, 4.17, 16.17], [8.18, 7.79, 17.93], [8.18, 2.33, 19.8], [8.18, 5.98, 21.65], [8.17, 0.47, 23.43], [2.04, 6.91, 2.27], [2.04, 0.45, 2.88], [0.0, 7.78, 3.85], [2.04, 3.19, 3.9], [2.04, 5.91, 4.84], [2.04, 8.67, 5.7], [-0.0, 4.09, 5.74], [2.04, 2.26, 6.65], [0.01, 0.44, 7.55], [2.04, 4.99, 7.59], [2.03, 7.74, 8.51], [2.03, 1.34, 9.43], [0.06, 5.9, 9.46], [2.05, 4.07, 10.5], [2.02, 6.83, 11.35], [0.06, 2.25, 11.36], [2.02, 0.42, 12.17], [2.07, 5.06, 14.24], [0.69, 7.3, 13.99], [2.07, 2.3, 15.28], [2.02, 8.73, 15.92], [0.03, 1.39, 16.97], [2.04, 6.01, 16.93], [2.05, 3.26, 17.93], [2.04, 0.49, 18.81], [0.02, 5.08, 18.84], [2.04, 6.89, 19.76], [0.01, 8.71, 20.68], [2.04, 4.15, 20.73], [2.04, 1.38, 21.58], [2.04, 7.79, 22.51], [0.0, 3.24, 22.56], [2.04, 5.04, 23.54], [2.04, 2.37, 24.15], [6.13, 6.91, 2.27], [6.13, 0.45, 2.87], [4.08, 7.78, 3.85], [6.12, 3.19, 3.9], [6.12, 5.91, 4.84], [6.12, 8.67, 5.68], [4.08, 4.09, 5.74], [6.11, 2.27, 6.63], [4.06, 0.44, 7.56], [6.11, 5.01, 7.59], [6.12, 7.77, 8.42], [6.11, 1.35, 9.34], [4.02, 5.9, 9.46], [6.13, 4.07, 10.36], [6.13, 6.75, 10.94], [4.01, 2.24, 11.39], [6.14, 0.56, 11.94], [6.15, 3.01, 13.02], [6.11, 7.61, 13.41], [6.15, 5.15, 14.46], [4.01, 6.88, 15.01], [6.16, 2.26, 15.48], [6.14, 8.7, 16.05], [4.07, 1.4, 16.98], [6.12, 5.99, 17.05], [6.13, 3.26, 18.01], [6.12, 0.49, 18.82], [4.07, 5.07, 18.86], [6.12, 6.89, 19.78], [4.08, 8.71, 20.67], [6.12, 4.15, 20.75], [6.12, 1.38, 21.58], [6.13, 7.79, 22.51], [4.08, 3.24, 22.57], [6.12, 5.04, 23.54], [6.13, 2.36, 24.15], [10.22, 6.91, 2.27], [10.22, 0.45, 2.87], [8.17, 7.78, 3.84], [10.22, 3.19, 3.9], [10.22, 5.91, 4.84], [10.22, 8.67, 5.68], [8.17, 4.1, 5.73], [10.22, 2.27, 6.63], [8.17, 0.44, 7.52], [10.22, 5.0, 7.59], [10.22, 7.76, 8.43], [10.22, 1.34, 9.34], [8.17, 5.89, 9.38], [10.2, 4.06, 10.35], [10.21, 6.73, 10.95], [8.16, 2.28, 11.27], [10.18, 0.61, 11.94], [10.15, 3.05, 13.04], [10.32, 7.66, 13.41], [10.26, 5.22, 14.44], [8.19, 6.9, 15.1], [10.18, 2.28, 15.5], [10.24, 8.72, 16.05], [8.18, 1.38, 17.04], [10.24, 5.99, 17.05], [10.23, 3.27, 18.01], [10.23, 0.5, 18.83], [8.18, 5.07, 18.89], [10.23, 6.89, 19.78], [8.17, 8.71, 20.68], [10.22, 4.15, 20.74], [10.22, 1.38, 21.58], [10.22, 7.79, 22.52], [8.18, 3.24, 22.57], [10.22, 5.04, 23.54], [10.22, 2.36, 24.15], [2.03, 2.96, 12.92]]}, "run_times": ["search for forms and paths on the learned potential PET-MAD (167 atoms): 3,687 s on 16 vCPUs (AMD EPYC).", "r²SCAN relaxations of forms, paths and saddles in the DFT code, 33 runs (107 to 167 atoms): 128 to 1,529 s each on 8 vCPUs (AMD EPYC, AMD EPYC 9755, Intel Xeon, Intel Xeon 6975P-C, Intel Xeon Platinum 8259CL).", "search for forms and paths on the learned potential PET-MAD, 10 runs (107 to 167 atoms): 4 to 381 s each on 8 vCPUs (AMD EPYC, Intel Xeon).", "r²SCAN single point, with a search for lower electronic states, in the DFT code, 13 runs (167 to 168 atoms): 30 to 32 s each on one H100.", "PBEsol stresses of the perfect crystal, for its lattice, in the DFT code (4 atoms): 5 s on 16 vCPUs (AMD EPYC).", "PBEsol single point, with a search for lower electronic states, in the DFT code, 6 runs (167 to 168 atoms): 19 to 29 s each on one H100.", "RPBE stresses of the perfect crystal, for its lattice, in the DFT code (4 atoms): 5 s on 16 vCPUs (AMD EPYC).", "RPBE single point, with a search for lower electronic states, in the DFT code, 6 runs (167 to 168 atoms): 19 to 23 s each on one H100.", "r²SCAN single point, with a search for lower electronic states, in the DFT code, 10 runs (107 to 108 atoms): 331 to 480 s each on 8 vCPUs (AMD EPYC 9755, Intel Xeon, Intel Xeon 6975P-C).", "PBEsol single point, with a search for lower electronic states, in the DFT code, 5 runs (107 to 108 atoms): 73 to 132 s each on 8 vCPUs (AMD EPYC, AMD EPYC 9755, Intel Xeon).", "RPBE single point, with a search for lower electronic states, in the DFT code, 5 runs (107 to 108 atoms): 82 to 146 s each on 8 vCPUs (AMD EPYC, AMD EPYC 9755, Intel Xeon)."]}